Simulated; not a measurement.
{"formula": "Ca7Al10", "space_group": "R-3m", "property": "orbital make-up of the electronic states", "method": {"name": "r²SCAN, with Löwdin's projections of the states", "program": "our DFT code", "known_error": "In our tests on 61 crystals, our DFT code and VASP agreed within 0.05 eV on a centre and 1 point on a share nine times in ten, but another choice of orbitals often changes a share by 10 to 60% of itself, and typically moves a centre by 0.1 eV, or by 0.3 for an early metal's d and 0.7 for a metal's p."}, "notes": ["Our DFT code projects the states on free atoms' orbitals, made orthogonal by Löwdin's method, and our own script averages over energy, so counts and shares are approximate.", "A shell's centre is the mean energy of the middle 80% of its filled states, over all its element's atoms, and its marks are the means around their 10% and 90% points. Its count includes its share of the bonds, so a formally empty shell has one too.", "Energies are from the Fermi level, and states are counted down to −17 eV. A shell may have gaps between its marks, so its centre is a mean and needn't be a level. Weight in a distant band can pull a mark far out, and the centre too.", "Densities of states are of both spins, and are converged to about 5%, except beside narrow peaks and in dips. Those at the Fermi level are averaged over about 0.1 eV, so beside a steep edge they take in its tail.", "The rest of the states lies in shells that aren't named, such as most elements' outer s, or in no orbital, as between the atoms. Most metals' empty p shells aren't projected on, so their neighbours' counts and shares take in part of that weight.", "The empty d shell of Ca is projected on for the shares, and not for the counts.", "The d shell of Ca is wide enough to take in part of the neighbours' states, so its weight at the Fermi level can be too high."], "structure": {"cell": {"a": 5.592, "c": 45.931}, "sites": [["Ca", "3a", 0, 0, 0], ["Ca", "6c", 0, 0, 0.142], ["Ca", "6c", 0, 0, 0.3716], ["Ca", "6c", 0, 0, 0.4475], ["Al", "6c", 0, 0, 0.2101], ["Al", "6c", 0, 0, 0.3043], ["Al", "18h", 0.1632, 0.8368, 0.9241]], "relaxed_in": "r²SCAN", "starting_structure": "a guess, made by putting other elements into another crystal's structure, and relaxing or resizing it with learned potentials"}, "values": {"filled_shells": {"Al 3p": {"electrons_per_atom": 2.7, "centre_eV": -2.52, "lower_mark_eV": -6.3, "upper_mark_eV": -0.6}}, "states_at_the_fermi_level_per_eV_per_atom": 0.31, "mean_states_per_eV_per_atom_in_ranges_from_the_fermi_level": {"−1.5 to 0 eV": 0.5, "−0.3 to 0 eV": 0.36, "0 to 0.3 eV": 0.32, "0 to 1.5 eV": 0.48}, "shares_at_the_fermi_level_percent": {"Al 3p": 43, "Ca 3d": 41, "the rest": 16}, "states_at_the_fermi_level_per_eV_per_atom_of_its_element": {"Ca 3d": 0.3, "Al 3p": 0.22}}, "ground_state": {"method": "r²SCAN", "program": "our DFT code", "energy_above_hull_meV_per_atom": 8, "magnetic_order": "none"}, "notes_on_the_results": {"notes": ["Within 1.5 eV of the Fermi level the density of states, per eV and atom and averaged over about 0.1 eV, is highest (0.75) at −1.45 eV. It stays above half of that from −1.88 to −0.98 eV, which reaches beyond those 1.5 eV. Within 1.5 eV of the Fermi level it is lowest (0.30) at −0.05 eV."]}, "run_times": {"this_property": ["Our DFT code, r²SCAN single point with density of states, 2 runs (17 atoms, 8×8×8 k-mesh, 14×14×14 k-mesh for the density of states): 62 s to 1.8 min each on 16 vCPUs (AMD EPYC).", "Of these, the runs added for the analysis of the shells (methods run: r²SCAN) used 28 vCPU-minutes.", "Of these, the runs added for the analysis of the Fermi level (methods run: r²SCAN) used 17 vCPU-minutes.", "A calculation may also rest on runs that weren't added for it."]}}